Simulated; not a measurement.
{"material": "ScAg", "structure_type": "space group Pm-3m", "space_group": "Pm-3m (221)", "method": "Plane-wave PAW DFT, on a perfect, fully ordered crystal. r²SCAN, PBEsol and RPBE each relaxed it at 0 K within its space group, and searched its primitive cell for a lower electronic or magnetic state. Each keeps its own lattice. The main method is r²SCAN, whose lattice and moments any further method takes, with no such search. Spin–orbit coupling is left out unless it's named. The values are thermal means at 295 K over the interpolated bands' Fermi surface, of both spins. ρλ is the resistivity times the mean free path if every state has the same path, and at equal specularity and reflection a lower one usually means that walls and grain boundaries cost less. Its mean is that of the mean conductivity. The ballistic conductance is per area of the named plane. Sheets are counted in the double-zone scheme where the space group sticks bands together. A separate HSE06 run did search for a lower state, and the doubts give its result. These values have no lab check of their own.", "conventional_cell_by_method": {"r²SCAN": {"a_A": 3.4156}, "PBEsol": {"a_A": 3.3826}, "RPBE": {"a_A": 3.4789}}, "primitive_cell_in_r²SCAN": {"vectors_A": [[3.4156, 0.0, 0.0], [0.0, 3.4156, 0.0], [0.0, 0.0, 3.4156]], "fractional_sites": [["Sc", 0.0, 0.0, 0.0], ["Ag", 0.5, 0.5, 0.5]]}, "by_method": {"r²SCAN": {"rho_lambda_1e-16_ohm_m2": 9.86, "ballistic_conductance_1e15_S_m2": {"(001)": 0.681, "(110)": 0.767, "(111)": 0.81, "mean over all planes": 0.761}, "area_of_both_spins_per_A2": 31.0, "mean_speed_1e5_m_s": 5.85, "states_per_eV_and_atom": 0.681}, "PBEsol": {"rho_lambda_1e-16_ohm_m2": 10.1, "ballistic_conductance_1e15_S_m2": {"(001)": 0.673, "(110)": 0.746, "(111)": 0.776, "mean over all planes": 0.742}, "area_of_both_spins_per_A2": 30.3, "mean_speed_1e5_m_s": 5.24, "states_per_eV_and_atom": 0.743}, "RPBE": {"rho_lambda_1e-16_ohm_m2": 10.7, "ballistic_conductance_1e15_S_m2": {"(001)": 0.635, "(110)": 0.703, "(111)": 0.732, "mean over all planes": 0.698}, "area_of_both_spins_per_A2": 28.5, "mean_speed_1e5_m_s": 4.98, "states_per_eV_and_atom": 0.787}, "r²SCAN with spin–orbit coupling": {"rho_lambda_1e-16_ohm_m2": 9.95, "ballistic_conductance_1e15_S_m2": {"(001)": 0.678, "(110)": 0.759, "(111)": 0.801, "mean over all planes": 0.754}, "area_of_both_spins_per_A2": 30.7, "mean_speed_1e5_m_s": 5.78, "states_per_eV_and_atom": 0.689}, "LAK": {"rho_lambda_1e-16_ohm_m2": 9.53, "ballistic_conductance_1e15_S_m2": {"(001)": 0.701, "(110)": 0.796, "(111)": 0.844, "mean over all planes": 0.787}, "area_of_both_spins_per_A2": 32.1, "mean_speed_1e5_m_s": 6.08, "states_per_eV_and_atom": 0.67}, "TASK": {"rho_lambda_1e-16_ohm_m2": 9.7, "ballistic_conductance_1e15_S_m2": {"(001)": 0.685, "(110)": 0.781, "(111)": 0.829, "mean over all planes": 0.774}, "area_of_both_spins_per_A2": 31.5, "mean_speed_1e5_m_s": 6.6, "states_per_eV_and_atom": 0.615}, "HSE06": {"rho_lambda_1e-16_ohm_m2": 9.4, "ballistic_conductance_1e15_S_m2": {"(001)": 0.704, "(110)": 0.808, "(111)": 0.862, "mean over all planes": 0.798}, "area_of_both_spins_per_A2": 32.5, "mean_speed_1e5_m_s": 7.43, "states_per_eV_and_atom": 0.56}}, "mean_rho_lambda": {"range_across_methods_as_percent_of_their_mean": 14.0, "over_copper's_in_the_same_functional": {"r²SCAN": 1.5, "PBEsol": 1.55, "RPBE": 1.55, "r²SCAN with spin–orbit coupling": 1.51, "LAK": 1.45, "TASK": 1.48, "HSE06": 1.43}}, "sheets_in_r²SCAN_at_0_K_with_at_least_1_percent_of_the_area": [{"copies": 1, "form": "closed, around holes", "percent_of_the_area": 52.0, "mean_speed_1e5_m_s": 6.72}, {"copies": 1, "form": "open", "percent_of_the_area": 48.0, "mean_speed_1e5_m_s": 4.87}], "percent_of_the_projected_states_within_0.1_eV_of_the_Fermi_level_in_r²SCAN": {"Sc s": 4, "Sc p": 9, "Sc d": 65, "Ag s": 3, "Ag p": 14, "Ag d": 5}, "notes_on_the_results": {"doubts": ["In HSE06 the program warned of a possible lower state, with a gap or unpaired spins, though true metals can get that warning too. A search of the primitive cell found none."]}, "run_times": ["r²SCAN relaxation of the crystal, with a search for lower electronic states, in the DFT code (2 atoms): 27 s on 32 vCPUs (AMD EPYC 9755).", "PBEsol relaxation of the crystal, with a search for lower electronic states, in the DFT code (2 atoms): 26 s on 32 vCPUs (AMD EPYC 9755).", "RPBE relaxation of the crystal, with a search for lower electronic states, in the DFT code (2 atoms): 25 s on 32 vCPUs (AMD EPYC 9755).", "r²SCAN Fermi surface, in the DFT code (2 atoms): 9 s on 16 vCPUs (AMD EPYC 9755).", "PBEsol Fermi surface, in the DFT code (2 atoms): 7 s on 16 vCPUs (Intel Xeon).", "RPBE Fermi surface, in the DFT code (2 atoms): 10 s on 16 vCPUs (Intel Xeon).", "r²SCAN with spin–orbit coupling Fermi surface, in the DFT code (2 atoms): 14 s on 16 vCPUs (AMD EPYC).", "LAK Fermi surface, in the DFT code (2 atoms): 9 s on 16 vCPUs (Intel Xeon).", "TASK Fermi surface, in the DFT code (2 atoms): 6 s on 16 vCPUs (AMD EPYC).", "HSE06 Fermi surface, in the DFT code (2 atoms): 8 s on 16 vCPUs (Intel Xeon 6975P-C).", "HSE06 Fermi surface after a search for lower electronic states, in the DFT code (2 atoms): 30 s on 16 vCPUs (AMD EPYC 9R45)."]}